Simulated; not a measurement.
{"formula": "Fr2KInBr6", "space_group": "Fm-3m", "property": "band gap", "method": {"name": "HSE06, without phonons or spin–orbit coupling, but for the values that name the coupling", "program": "dft", "known_error": "In our tests on 31 oxides and halides of Zn, Cd, Ga, In, Ge, Sn or Sb, HSE06's gap was nearly always narrower than the measured one, by 0.55 eV on average."}, "notes": ["The change that spin–orbit coupling makes to the gap is from HSE06 made self-consistent with it.", "The remaining notes are on the crystal's structure and ground state.", "Nearly all the compounds of Fr from which the hull is built are copies of like elements' compounds, so a missing competing phase is likelier than usual."], "structure": {"cell": {"a": 11.467}, "sites": [["Fr", "8c", 0.25, 0.25, 0.25], ["K", "4a", 0, 0, 0], ["In", "4b", 0.5, 0.5, 0.5], ["Br", "24e", 0.2672, 0, 0]], "relaxed_in": "r²SCAN+rVV10", "starting_structure": "a guess, made by putting other elements into another crystal's structure, with its cell estimated from like compounds, by learned potentials and a fit to DFT's volumes"}, "values": {"band_gap_eV": 3.74, "gap_type": "direct", "valence_top_at": "Γ", "conduction_bottom_at": "Γ", "least_direct_gap_eV": 3.74, "band_gap_with_spin_orbit_eV": 3.63, "least_direct_gap_with_spin_orbit_eV": 3.63}, "ground_state": {"method": "r²SCAN+rVV10", "program": "dft", "energy_above_hull_meV_per_atom": 8, "band_gap_eV": 3.08, "band_gap_with_spin_orbit_eV": 2.98, "magnetic_order": "none"}, "run_times": {"this_property": ["HSE06 single point with band energies (10 atoms, 16 k-points, bands at 2 k-points): 16 s on 16 vCPUs (Intel Xeon).", "HSE06 single point (10 atoms, 2×2×2 k-mesh): 4 s on 16 vCPUs (AMD EPYC).", "HSE06+SOC single point (10 atoms, 2×2×2 k-mesh): 79 s on 32 vCPUs (Intel Xeon).", "Together these used 47 vCPU-minutes."]}}